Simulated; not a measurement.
{"formula": "Ba3PdAl10O20", "space_group": "C2/m", "property": "Bader charges", "method": {"name": "r²SCAN, with Bader's analysis of the density", "program": "our DFT code", "known_error": "In our tests on over 100 crystals, our DFT code's and VASP's mean charges of an element differed by 0.01 e in the median, and by about 0.3 e at most, in perchlorates, where our DFT code's match a calculation with all the electrons."}, "notes": ["Sites are numbered by element in the order of the structure's list, and are given only where an element's atoms differ by 0.05 e or more.", "A Bader charge is not an oxidation state: in a salt it's usually smaller, and in an alloy it also counts how the atoms share the space.", "Our own script averages the atoms' charges, and gives any maximum of the density on a bond between two like atoms of a non-metal or metalloid to those atoms.", "The remaining notes are on the crystal's structure and ground state.", "In our tests on compounds of Rh, Ir, Pd, Pt or Au with oxygen or a halogen, the gap in r²SCAN was typically 30 to 50% narrower than HSE06's, which may itself be too wide."], "structure": {"cell": {"a": 15.597, "b": 11.328, "c": 5.031, "beta": 107.85}, "sites": [["Ba", "2a", 0, 0, 0], ["Ba", "4i", 0.2773, 0, 0.2553], ["Pd", "2b", 0, 0.5, 0], ["Al", "4h", 0, 0.3651, 0.5], ["Al", "8j", 0.1357, 0.287, 0.1647], ["Al", "8j", 0.147, 0.14, 0.6605], ["O", "4i", 0.1066, 0, 0.5331], ["O", "4i", 0.436, 0, 0.5967], ["O", "8j", 0.0702, 0.3753, 0.8817], ["O", "8j", 0.0855, 0.2553, 0.4344], ["O", "8j", 0.138, 0.1518, 0.999], ["O", "8j", 0.2387, 0.3563, 0.3085]], "relaxed_in": "r²SCAN", "starting_structure": "a guess, made by putting other elements into another crystal's structure, and relaxing or resizing it with learned potentials"}, "values": {"mean_charges_e": {"Ba": 1.64, "Pd": 1.5, "Al": 2.57, "O": -1.6}, "charges_of_unlike_sites_e": {"O1": -1.68, "O2": -1.36, "O3": -1.42, "O4": -1.72, "O5": -1.68, "O6": -1.69}, "mean_basin_volumes_Å3": {"Ba": 23.7, "Pd": 10.6, "Al": 3.5, "O": 15.3}}, "ground_state": {"method": "r²SCAN", "program": "our DFT code", "energy_above_hull_meV_per_atom": 0, "magnetic_order": "none"}, "run_times": {"this_property": ["Our DFT code, r²SCAN single point with Bader charges (34 atoms, 96 k-points): 20 s on 16 vCPUs (AMD EPYC)."]}}